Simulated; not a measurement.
{"property": "nucleation of a metal on a surface: a small cluster, flat against heaped", "metal": "Mn", "atoms": 2, "substrate": "monolayer h-BN", "series": ["Mn clusters on monolayer h-BN, by the number of atoms", "Clusters of 2 atoms on monolayer h-BN, by the metal", "Clusters of 2 Mn atoms, by the substrate"], "slab": "It's one free-standing layer. Its cell has 50 atoms.", "method": "Plane-wave PAW DFT, with a dipole correction, a 2×2 k-mesh and 0.03 eV of Gaussian smearing, from which the energies are extrapolated to none. r²SCAN+rVV10 (cutoff 510 eV) chose the structures. PBEsol (510 eV) and rev-vdW-DF2 (510 eV) relaxed those again wherever they give a value, with no wider search. Each of these has its own lattice constant. HSE06+D3(BJ) (510 eV) gives single points on r²SCAN+rVV10's structures. In the DFT code each final energy had a search for lower electronic states with collinear spins, which doesn't try every magnetic order. There is no spin–orbit, zero-point or thermal term, and no vibrations were calculated. The free atom is in each method's lowest state, which needn't be the real atom's.", "search": "The learned potentials PET-MAD-S v1.6.0 and PET-OMat-S v1.0.0 (with D3) and a third one relaxed 350 random, grown and altered starts, and any that split or came within 4.3 Å of its periodic image was dropped. r²SCAN+rVV10 at 450 eV on a 1×1 k-mesh shifted off Γ began to relax 12 of their low structures, and went on with 5, of which 3 had the full settings. A potential also chose some of the relaxations' steps, but every structure here ends on DFT's own forces (at most 0.06 eV/Å, or 0.08 in the other relaxed methods).", "definitions": "A cluster is heaped if an atom sits on top of others, or stands over 1.2 Å above one and clearly further from the slab, so an upright one counts. Any other is called flat, and can be tilted, puckered or even three-dimensional. Either may be a saddle. One under which a bond of the slab has parted counts apart, as reacted. Reactions, alloying and defects weren't searched for. But for their difference, the energies are of the lower of flat and heaped, and a positive binding is a gain.", "known_errors": "This method missed our own marks against measurements. In r²SCAN+rVV10, dimers' binding on metals had a median error of 47% (0.09 eV; always guessing the measured median gives 34%), too strong in 6 of 14, with the right sign in 10 of 11 changes over 0.1 eV. Lone atoms' binding, nearly all on metals, had a median error of 26% (0.53 eV; always guessing the measured median gives 15%), too strong in 21 of 26, with the right sign in 48 of 62 changes over 0.1 eV. Whether the flat cluster of six is the lower gave the observed wetting in 50 of 59 pairs, and wrongly said 'wets' in 9 and 'does not wet' in 0, while guessing that metals alone are wetted gets 50. No nitride, silica or passivated face was among these. A search of twice the effort from another seed, on 25 random pairs of this sort, ended over 0.1 eV lower for 8 of 129 structures and as much higher for 1 (by at most 1.2 eV, or 11% of that one's binding against free atoms). It found 6 forms that the first hadn't, and missed 3. With a denser mesh (and a metal one layer thicker) or a wider sheet, the binding per atom of 12 clusters of four against free atoms moved by at most 0.09 eV (2%). Heaped less flat moved by at most 0.11 eV (10% of its mean size), but for one case whose new search missed the lowest heap, by 2.0 eV.", "doubts": ["Some of these results are doubtful; see the notes after them."], "energies_eV": {"heaped less flat, for the whole cluster (positive if flat is lower)": {"r²SCAN+rVV10": 0.68, "PBEsol": -0.26, "rev-vdW-DF2": -0.03, "HSE06+D3(BJ)": 1.22}, "binding per atom, against lone adatoms": {"r²SCAN+rVV10": 0.36, "PBEsol": 0.76, "rev-vdW-DF2": 0.37, "HSE06+D3(BJ)": -0.15}, "binding of the last atom, against a lone adatom": {"r²SCAN+rVV10": 0.72, "PBEsol": 1.52, "rev-vdW-DF2": 0.74, "HSE06+D3(BJ)": -0.31}, "binding per atom, against free atoms": {"r²SCAN+rVV10": 0.53, "PBEsol": 0.84, "rev-vdW-DF2": 0.53, "HSE06+D3(BJ)": 0.16}}, "agreement_on_the_sign": {"heaped less flat, for the whole cluster (positive if flat is lower)": "the methods disagree", "binding per atom, against lone adatoms": "the methods disagree"}, "structures_in_r²SCAN+rVV10": {"surface_cell_ang": [[12.5, 0.0], [6.25, 10.82]], "flat": {"shape": "a line", "raised_atoms": 0, "distances_between_neighbours_ang": [2.61], "each_atom's_nearest_in_the_slab_ang": ["N 2.45, B 2.62", "N 2.45, B 2.62"], "heights_over_the_clean_slab's_highest_atom_but_H_ang": [2.59, 2.59], "largest_move_of_a_slab_atom_but_H_ang": 0.36, "bader_charge_e": 0.38, "atoms'_Hirshfeld_moments_muB": [5.0, 5.0], "moment_of_the_cell_muB": 10.0, "highest_filled_and_lowest_empty_level_on_the_mesh_from_the_vacuum_eV": [-3.8, -2.77], "binding_within_the_cluster_lifted_off_and_frozen_eV": 0.6, "binding_of_that_frozen_cluster_to_the_slab_eV": 0.45, "distance_to_its_periodic_image_ang": 9.9, "atoms_from_its_middle_ang": ["Mn 1.31 0.00 0.00", "Mn -1.31 0.00 0.00"], "nearest_slab_atoms_ang": ["N 1.27 0.36 -2.42", "N -1.26 0.36 -2.42", "B 0.00 -0.37 -2.24", "B -2.51 -0.36 -2.55", "B 2.51 -0.36 -2.54", "B 1.26 1.81 -2.53", "B -1.25 1.81 -2.53", "N 0.00 -1.82 -2.46", "N -2.50 -1.81 -2.55", "N 2.50 -1.81 -2.55"]}, "heaped": {"shape": "a line", "raised_atoms": 1, "distances_between_neighbours_ang": [2.23], "each_atom's_nearest_in_the_slab_ang": ["B 2.27, B 2.27, B 2.27, N 2.29, N 2.29, N 2.29", "B 4.22"], "heights_over_the_clean_slab's_highest_atom_but_H_ang": [1.69, 3.92], "largest_move_of_a_slab_atom_but_H_ang": 0.09, "bader_charge_e": 0.35, "atoms'_Hirshfeld_moments_muB": [2.8, -4.7], "moment_of_the_cell_muB": -2.0, "highest_filled_and_lowest_empty_level_on_the_mesh_from_the_vacuum_eV": [-3.11, -1.72], "binding_within_the_cluster_lifted_off_and_frozen_eV": 0.13, "binding_of_that_frozen_cluster_to_the_slab_eV": 0.24, "distance_to_its_periodic_image_ang": 12.5, "atoms_from_its_middle_ang": ["Mn 0.00 0.00 -1.11", "Mn 0.00 0.00 1.11"], "nearest_slab_atoms_ang": ["B 0.00 -1.46 -2.85", "B -1.26 0.74 -2.85", "B 1.27 0.74 -2.85", "N -1.25 -0.72 -2.89", "N 1.26 -0.72 -2.89", "N 0.00 1.45 -2.89", "B -2.51 -1.45 -2.82", "B 2.51 -1.45 -2.82", "N 0.00 -2.90 -2.82", "B 0.00 2.90 -2.81", "N -2.51 1.46 -2.81", "N 2.52 1.46 -2.82"]}}, "states_in_HSE06+D3(BJ)": {"flat": {"moment_of_the_cell_muB": 10.0, "highest_filled_and_lowest_empty_level_on_the_mesh_from_the_vacuum_eV": [-3.93, -2.16]}, "heaped": {"moment_of_the_cell_muB": -2.0, "highest_filled_and_lowest_empty_level_on_the_mesh_from_the_vacuum_eV": [-3.25, -1.52]}, "clean slab": {"band_edges_from_the_vacuum_on_a_3x3_mesh_through_Gamma_eV": [-6.57, -0.9]}, "D3's_part_of_heaped_less_flat_which_can_jump_with_coordination_eV": 0.07}, "lone_adatom": {"binding_against_the_free_atom_eV": {"r²SCAN+rVV10": 0.17, "PBEsol": 0.08, "rev-vdW-DF2": 0.16, "HSE06+D3(BJ)": 0.32}, "in_r²SCAN+rVV10": {"each_atom's_nearest_in_the_slab_ang": ["B 3.67"], "heights_over_the_clean_slab's_highest_atom_but_H_ang": [3.43], "largest_move_of_a_slab_atom_but_H_ang": 0.02, "bader_charge_e": 0.05, "atoms'_Hirshfeld_moments_muB": [5.0], "moment_of_the_cell_muB": 5.0, "highest_filled_and_lowest_empty_level_on_the_mesh_from_the_vacuum_eV": [-4.49, -2.7]}}, "free_atom's_unpaired_electrons": {"r²SCAN+rVV10": 5.0, "PBEsol": 5.0, "rev-vdW-DF2": 5.0, "HSE06+D3(BJ)": 5.0}, "clean_slab_in_r²SCAN+rVV10": {"band_edges_from_the_vacuum_on_a_3x3_mesh_through_Gamma_eV": [-6.04, -0.84]}, "notes_on_the_results": {"doubts": ["The program questioned the state or energy of the heaped cluster in HSE06+D3(BJ) (dispersion_reference_change)."]}, "run_times": ["relaxations with a learned potential, and not DFT, 4 runs (51 to 52 atoms): 1 to 5 s each on one shared H100.", "search for a cluster's structures on the learned potential PET-MAD-S v1.6.0, 2 runs (51 to 52 atoms): 87 to 325 s each on 8 vCPUs (AMD EPYC).", "search for a cluster's structures on the learned potential PET-OMat-S v1.0.0, 2 runs (51 to 52 atoms): 88 to 274 s each on 8 vCPUs (AMD EPYC).", "r²SCAN+rVV10 points of a first look at a cluster (first steps chosen on PET-MAD-S v1.6.0, corrected to them), in the DFT code, 5 runs (51 to 52 atoms): 86 to 176 s each on 8 vCPUs (AMD EPYC, AMD EPYC 9755).", "r²SCAN+rVV10 points of a first look at a cluster (first steps chosen on PET-OMat-S v1.0.0, corrected to them), in the DFT code, 12 runs (51 to 52 atoms): 75 to 625 s each on 8 vCPUs (AMD EPYC, Intel Xeon).", "r²SCAN+rVV10 points that relax a cluster (first steps chosen on PET-OMat-S v1.0.0, corrected to them), in the DFT code, 7 runs (51 to 52 atoms): 29 to 247 s each on 8 vCPUs (AMD EPYC, AMD EPYC 9755, Intel Xeon).", "r²SCAN+rVV10 points that relax a cluster (first steps chosen on PET-MAD-S v1.6.0, corrected to them), in the DFT code (52 atoms): 301 s on 8 vCPUs (Intel Xeon).", "r²SCAN+rVV10 points that relax a cluster, with the search for lower states (first steps chosen on PET-OMat-S v1.0.0, corrected to them), in the DFT code, 2 runs (52 atoms): 236 to 278 s each on 16 vCPUs (AMD EPYC, Intel Xeon 6975P-C).", "r²SCAN+rVV10 points that relax a cluster, with the search for lower states (first steps chosen on PET-MAD-S v1.6.0, corrected to them), in the DFT code (52 atoms): 143 s on 16 vCPUs (AMD EPYC).", "PBEsol points that relax a cluster, with the search for lower states (first steps chosen on PET-OMat-S v1.0.0, corrected to them), in the DFT code (52 atoms): 181 s on 16 vCPUs (Intel Xeon Platinum 8259CL).", "rev-vdW-DF2 points that relax a cluster, with the search for lower states (first steps chosen on PET-OMat-S v1.0.0, corrected to them), in the DFT code (52 atoms): 363 s on 16 vCPUs (Intel Xeon 6975P-C).", "HSE06+D3(BJ) single point of a cluster on its slab, with the search for lower states, in the DFT code, 3 runs (51 to 52 atoms): 416 to 1,099 s each on 32 vCPUs (AMD EPYC, AMD EPYC 9755).", "r²SCAN+rVV10 single points of a cluster lifted off its slab, with the search for lower states, in the DFT code, 2 runs (2 atoms): 77 to 180 s each on 8 vCPUs (AMD EPYC 9755).", "PBEsol points that relax a cluster, with the search for lower states (first steps chosen on PET-MAD-S v1.6.0, corrected to them), in the DFT code (52 atoms): 125 s on 16 vCPUs (AMD EPYC).", "rev-vdW-DF2 points that relax a cluster, with the search for lower states (first steps chosen on PET-MAD-S v1.6.0, corrected to them), in the DFT code (52 atoms): 410 s on 16 vCPUs (Intel Xeon).", "r²SCAN+rVV10 scan of a sheet's lattice constant in the DFT code (2 atoms): 7 s on 8 vCPUs (AMD EPYC).", "r²SCAN+rVV10 relaxation of a clean slab (50 atoms): 45 s on 16 vCPUs (AMD EPYC).", "test of whether clusters break a slab's bonds, on the learned potential PET-MAD-S v1.6.0 (54 atoms): 98 s on 4 vCPUs (Intel Xeon).", "test of whether clusters break a slab's bonds, on the learned potential PET-OMat-S v1.0.0 (54 atoms): 97 s on 4 vCPUs (AMD EPYC).", "drawing of a cluster's random starts, 14 runs (51 to 56 atoms): 3 to 5 s each on 4 vCPUs (AMD EPYC, Intel Xeon).", "r²SCAN+rVV10 points of a first look at a cluster, in the DFT code, 3 runs (51 atoms): 61 to 97 s each on 8 vCPUs (AMD EPYC, AMD EPYC 9755, Intel Xeon).", "r²SCAN+rVV10 points that relax a cluster, with the search for lower states, in the DFT code, 2 runs (51 atoms): 133 to 223 s each on 16 vCPUs (AMD EPYC, Intel Xeon).", "PBEsol scan of a sheet's lattice constant in the DFT code (2 atoms): 7 s on 8 vCPUs (AMD EPYC).", "PBEsol relaxation of a clean slab, 2 runs (50 atoms): 6 to 28 s each on 16 vCPUs (AMD EPYC).", "PBEsol points that relax a cluster, with the search for lower states, in the DFT code (51 atoms): 41 s on 16 vCPUs (Intel Xeon 6975P-C).", "rev-vdW-DF2 scan of a sheet's lattice constant in the DFT code (2 atoms): 8 s on 8 vCPUs (AMD EPYC).", "rev-vdW-DF2 relaxation of a clean slab, 2 runs (50 atoms): 8 to 46 s each on 16 vCPUs (AMD EPYC).", "rev-vdW-DF2 points that relax a cluster, with the search for lower states, in the DFT code (51 atoms): 75 s on 16 vCPUs (Intel Xeon).", "r²SCAN+rVV10 single point of a clean slab, with the search for lower states, in the DFT code (50 atoms): 43 s on 16 vCPUs (AMD EPYC).", "r²SCAN+rVV10 states of a free atom in the DFT code (1 atoms): 39 s on 8 vCPUs (AMD EPYC).", "r²SCAN+rVV10 single point of a clean slab, for its band edges, in the DFT code (50 atoms): 10 s on one H200.", "PBEsol single point of a clean slab, with the search for lower states, in the DFT code (50 atoms): 32 s on 16 vCPUs (AMD EPYC).", "PBEsol states of a free atom in the DFT code (1 atoms): 24 s on 8 vCPUs (Intel Xeon).", "rev-vdW-DF2 single point of a clean slab, with the search for lower states, in the DFT code (50 atoms): 36 s on 16 vCPUs (AMD EPYC).", "rev-vdW-DF2 states of a free atom in the DFT code (1 atoms): 78 s on 8 vCPUs (Intel Xeon).", "HSE06+D3(BJ) single point of a clean slab, with the search for lower states, in the DFT code (50 atoms): 21 s on one H100.", "HSE06+D3(BJ) states of a free atom in the DFT code (1 atoms): 58 s on 8 vCPUs (Intel Xeon).", "HSE06+D3(BJ) single point of a clean slab, for its band edges, in the DFT code (50 atoms): 11 s on one H200."]}